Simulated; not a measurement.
{"formula": "Fr3Rh2H9", "space_group": "P6_3/mmc", "property": "orbital make-up of the electronic states", "method": {"name": "r²SCAN, with Löwdin's projections of the states", "program": "our DFT code", "known_error": "In our tests on 61 crystals, our DFT code and VASP agreed within 0.05 eV on a centre and 1 point on a share nine times in ten, but another choice of orbitals often changes a share by 10 to 60% of itself, and typically moves a centre by 0.1 eV, or by 0.3 for an early metal's d and 0.7 for a metal's p."}, "notes": ["Our DFT code projects the states on free atoms' orbitals, made orthogonal by Löwdin's method, and our own script averages over energy, so counts and shares are approximate.", "A shell's centre is the mean energy of the middle 80% of its filled states, over all its element's atoms, and its marks are the means around their 10% and 90% points. Its count includes its share of the bonds, so a formally empty shell has one too.", "Energies are from the valence-band top, and states are counted down to −12 eV. A shell may have gaps between its marks, so its centre is a mean and needn't be a level. Weight in a distant band can pull a mark far out, and the centre too.", "The shares of the highest filled and the lowest empty state are means over any states that are degenerate with them. Those within 0.3 eV can differ, since a flatter band nearby can outweigh that state.", "The rest of the states lies in shells that aren't named, such as most elements' outer s, or in no orbital, as between the atoms. Most metals' empty p shells aren't projected on, so their neighbours' counts and shares take in part of that weight.", "The values leave out spin–orbit coupling.", "The remaining notes are on the crystal's structure and ground state.", "Nearly all the compounds of Fr from which the hull is built are copies of like elements' compounds, so a missing competing phase is likelier than usual.", "The gap in r²SCAN is typically 20 to 30% too narrow, by our tests."], "structure": {"cell": {"a": 6.414, "c": 15.536}, "sites": [["Fr", "2b", 0, 0, 0.25], ["Fr", "4f", "1/3", "2/3", 0.0904], ["Rh", "4f", "1/3", "2/3", 0.6687], ["H", "6h", 0.5455, 0.091, 0.25], ["H", "12k", 0.2248, 0.4496, 0.6019]], "relaxed_in": "r²SCAN", "starting_structure": "a guess, made by putting other elements into another crystal's structure, with its cell estimated from like compounds, by learned potentials and a fit to DFT's volumes"}, "values": {"filled_shells": {"Rh 4d": {"electrons_per_atom": 8.3, "centre_eV": -1.62, "lower_mark_eV": -4.7, "upper_mark_eV": -0.2}, "H 1s": {"electrons_per_atom": 1.2, "centre_eV": -2.79, "lower_mark_eV": -5.5, "upper_mark_eV": -1.2}}, "shares_within_0.3_eV_of_the_valence_band_top_percent": {"Rh 4d": 95, "the rest": 4}, "shares_within_0.3_eV_of_the_conduction_band_bottom_percent": {"Rh 4d": 34, "H 1s": 32, "the rest": 33}, "shares_of_the_highest_filled_state_percent": {"Rh 4d": 96, "the rest": 4}, "shares_of_the_lowest_empty_state_percent": {"Rh 4d": 33, "H 1s": 29, "the rest": 37}}, "ground_state": {"method": "r²SCAN", "program": "our DFT code", "energy_above_hull_meV_per_atom": 0, "magnetic_order": "none"}, "run_times": {"this_property": ["Our DFT code, r²SCAN single point with density of states (28 atoms, 75 k-points, 400-point k-mesh for the density of states): 48 s on 16 vCPUs (Intel Xeon)."]}}